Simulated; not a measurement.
{"formula": "CuCo4AlSe8", "space_group": "F-43m", "property": "effective masses", "method": {"name": "r²SCAN without spin–orbit coupling or phonons, as the bare bands' conductivity masses, averaged over each edge's carriers at 300 K", "program": "The DFT code and BoltzTraP2 26.3.1"}, "notes": ["The distance to the next band is the least at one k-point, among the states within 0.1 eV of the edge.", "Spin–orbit coupling splits a degenerate valence top, and in our tests on nine cubic crystals made the holes' density-of-states mass 1.8 times lighter.", "Coordinates of k are in the reciprocal axes of the conventional cell.", "The remaining notes are on the crystal's structure and ground state.", "r²SCAN puts Cu's and Ag's filled d levels too high, so such a compound's gap is typically 0.6 to 1.1 eV too narrow, and can close."], "caution": "Some of these results are doubtful; see the notes after them.", "structure": {"cell": {"a": 10.072}, "sites": [["Cu", "4a", 0, 0, 0], ["Co", "16e", 0.6278, 0.6278, 0.6278], ["Al", "4c", 0.25, 0.25, 0.25], ["Se", "16e", 0.3876, 0.3876, 0.3876], ["Se", "16e", 0.8614, 0.8614, 0.8614]], "relaxed_in": "r²SCAN", "starting_structure": "a guess, made by putting other elements into a structure that a learned potential had relaxed, and scaling its cell"}, "values": {"electron_mass_mₑ": 0.92, "electron_density_of_states_mass_mₑ": 3.7, "effective_density_of_conduction_states_at_300_K_per_cm3": 1.8e+20, "conduction_bottom_at": "near k = (1, 0.11, 0.11)", "distance_to_the_next_conduction_band_eV": 0.01, "hole_mass_mₑ": 3.0, "hole_density_of_states_mass_mₑ": 6.8, "effective_density_of_valence_states_at_300_K_per_cm3": 4.4e+20, "valence_top_at": "Γ", "distance_to_the_next_valence_band_eV": 0.0}, "ground_state": {"method": "r²SCAN", "program": "dft", "energy_above_hull_meV_per_atom": 16, "magnetic_order": "none"}, "notes_on_the_results": {"notes": ["Three bands meet at the valence top, to within 5 meV.", "The gap of these bands, 0.57 eV, is well under HSE06's with spin–orbit coupling, 0.96, but HSE06 can overstate the gaps of such compounds, so either may be the nearer."], "on_the_method": {"known_error": "We have no test on bands as narrow as its holes', whose masses depend strongly on the functional, and whose real carriers often hop as small polarons."}}, "run_times": {"this_property": ["r²SCAN single point with band energies, 2 runs (14 atoms, 5×5×5 k-mesh): 12 s (bands at 1 k-point) and 20 s (bands at 16 k-points) on 4 vCPUs (AMD EPYC).", "r²SCAN single point with band energies, 5 runs (14 atoms, 5×5×5 k-mesh): from 18 s (bands at 89 k-points) to 56 s (bands at 320 k-points) on 16 vCPUs (AMD EPYC), summing to 2.9 min.", "BoltzTraP2, band interpolation and Boltzmann transport (14 atoms, 7 bands, 367 irreducible k-points): 13 s on 4 vCPUs (AMD EPYC).", "Together these used 49 vCPU-minutes."]}}